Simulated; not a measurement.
{"material": "I4/mmm WSi₂(110) on P-3m1 CaMg₂N₂(0001)", "family": "metals on semiconductors and insulators", "design": {"substrate": "CaMg2N2", "film": "WSi2", "fit": 1}, "method": "One abrupt interface between two stoichiometric slabs in vacuum, at 0 K, with the film strained to the substrate. Indices are on the axes of each space group's standard setting. Each crystal was relaxed beforehand in r²SCAN+rVV10 in VASP. The learned potential PET-MAD ranked its faces and endings, and with D3 chose the arrangement, and but for magnetic metals and some other magnets set the film's thinning and inner displacements and each slab's far face, which DFT holds as they are. r²SCAN+rVV10 in our DFT code (PAW, 480 eV, dipole correction) relaxed up to 6 Å on each side of the interface, and the same atoms of each slab alone, for up to three pairs of endings. The values are those of the pair with the highest work of separation less the cost of its two cuts, which is the potential's less what the bare slabs gain in DFT. Band edges are those of the unstrained bulk crystals in HSE06, plus any spin–orbit shift from r²SCAN in VASP, lined up by the atoms' potentials in each slab's middle, and followed to the interface along any field there.", "check_against_measurements": {"summary": "The barriers were compared with published measurements on 249 pairs, whatever face was measured and with a pair's two barriers related by its measured gap, and were 0.45 eV off for electrons and 0.53 for holes (root mean square), with the largest misses on wide gaps. Their differences between two substrates under one metal beat predicting none, though for electrons only narrowly without the gaps of over 5 eV, but those between two metals on one substrate didn't: they were 0.44 eV off against 0.38, though 70% of those measured at 0.2 eV or more had the right sign. The works were compared with those of 62 pairs, mostly from liquid drops on ceramics or glass and then raised by 28% (the median by which the solid metals' calculated surface energies exceed their liquids' measured surface tensions), and were 0.76 J/m² too high on average, most of all on nitrides, SiC and diamond, and their differences were worse than predicting none (1.04 against 0.54 J/m²). The dipole is unchecked. Where two metals' barriers were calculated to differ by 0.65 eV or more, the measured difference was typically a third of that, so a ranking of metals is the calculation's, and may not hold in real contacts. The 25 electron barriers that were calculated at 0.6 eV or less, with 1.5 eV or more for holes, were 0.5 eV too low on average. About a fifth of the library was added after this comparison: most of its magnets, ordered alloys and semimetals, every crystal of over 24 atoms, and those with Pr, Nd or a noble gas. Eleven electron barriers with those metals, seven of them Cr's, were then 0.77 eV off, or 0.43 without Cr on BN, which was 2.2 eV too low. Three more were stopped unfinished.", "properties": {"electron barrier": {"bar": "missed, with an error in a change of substrate of 0.63 eV, against a bar of 0.40 and 1.31 for predicting no change", "least_change_taken_as_resolved": "0.65 eV"}, "hole barrier": {"bar": "missed, with an error in a change of substrate of 0.80 eV, against a bar of 0.40 and 1.71 for predicting no change", "least_change_taken_as_resolved": "0.8 eV"}}, "failed": {"a barrier's change between two metals on one substrate": "an error of 0.44 eV, against a bar of 0.40 and 0.38 for predicting no change", "work of separation": "an error in a change of 1.04 J/m², against a bar of 0.45 and 0.54 for predicting no change"}}, "known_limit": "Against measurements of liquid metals on crystals with a gap, this method's works of separation did worse than predicting no change. They are those of ideal, clean faces, and can be many times the measured ones, above all on diamond, SiC and nitrides.", "warnings": ["Nothing tests how far the two crystals would react in time, or whether this interface could be grown. Other faces, endings or oxygen contents can give very different values."], "substrate": {"formula": "CaMg2N2", "space_group": "P-3m1", "lattice_lengths_A": [3.523, 3.523, 6.041], "face": "(0001)", "cells_in_the_ending": 1, "outer_planes_before_relaxing": "Mg, N at 0.6 Å, Ca at 2.2 Å", "on_the_relaxed_bare_face": "each element's outermost atom lies at a depth of 0.0 Å for Mg, 0.6 Å for N and 2.2 Å for Ca", "hse06_gap_eV": 3.31, "r2scan_rvv10_gap_without_spin_orbit_coupling_eV": 2.78, "spin_orbit_coupling_included": false, "bare_ionisation_energy_eV": 3.78, "bare_electron_affinity_eV": 0.47}, "film": {"formula": "WSi2", "space_group": "I4/mmm", "lattice_lengths_A": [3.204, 3.204, 7.795], "face": "(110)", "cells_in_the_ending": 1, "outer_planes_before_relaxing": "WSi₂, WSi₂ at 2.3 Å", "on_the_relaxed_bare_face": "each element's outermost atom lies at a depth of 0.0 Å for Si and 0.2 Å for W", "note": "The lattice lengths are the unstrained crystal's, and the bare levels the strained film's.", "bare_work_function_eV": 4.33}, "fit": "4 cells of WSi₂(110) on 7 of CaMg₂N₂(0001), with [1-1-1] along [5-4-10], in 75.2 Å² and 177 atoms; the film is strained by +3.6% and +2.9% in the plane and −0.8% along its normal", "values": {"electron_barrier_eV": 2.36, "hole_barrier_eV": 0.95, "work_of_separation_J_per_m2": 1.46, "shortest_distance_across_A": 1.83, "interface_dipole_eV": 1.5}, "standard_errors": {}, "definitions": {"electron_barrier_eV": "The substrate's conduction edge less the Fermi level.", "hole_barrier_eV": "The Fermi level less the substrate's valence edge.", "work_of_separation_J_per_m2": "The energy to part the interface into two relaxed slabs, with the film still strained.", "shortest_distance_across_A": "The shortest distance between an atom of the substrate and one of the film.", "interface_dipole_eV": "How far joining raises the film's levels against the substrate's, from where a common vacuum level puts them."}, "search": ["the learned potential PET-MAD, with D3's dispersion, relaxed 32 placings, and has a work of separation of 1.79 J/m² for this one", "CaMg₂N₂ ends, before relaxing and in one cell of its face, in Mg, N at 0.6 Å, Ca at 2.2 Å", "WSi₂ ends, before relaxing and in one cell of its face, in WSi₂, WSi₂ at 2.3 Å"], "other_endings": [], "bonding": "shortest distance across 1.83 Å (W–N, the film's atom first); contacts within 1.17 times their covalent radii and 0.7 Å of both atoms' shortest: W–N 1.3 per nm² at 1.83 Å, Si–Mg 5.3 per nm² at 2.71–2.82 Å, W–Mg 5.3 per nm² at 3.02–3.44 Å", "structure": {"cell_A": [[-1.762, 9.153, 0.0], [-7.046, -6.102, 0.0], [0.0, 0.0, 44.8]], "symbols": "Mg N Ca N Mg Mg N Ca N Mg Mg N Ca N Mg Mg N Ca N Mg Mg N Ca N Mg Mg N Ca N Mg Mg N Ca N Mg Mg N Ca N Mg Mg N Ca N Mg Mg N Ca N Mg Mg N Ca N Mg Mg N Ca N Mg Mg N Ca N Mg Mg N Ca N Mg Mg N Ca N Mg Mg N Ca N Mg Mg N Ca N Mg Mg N Ca N Mg Mg N Ca N Mg Mg N Ca N Mg Mg N Ca N Mg W Si Si W Si Si W Si Si W Si Si W Si Si W Si Si W Si Si W Si Si W Si Si W Si Si W Si Si W Si Si W Si Si W Si Si W Si Si W Si Si W Si Si W Si Si W Si Si W Si Si W Si Si W Si Si W Si Si W Si Si", "substrate_atoms": 105, "positions_from_the_learned_potential_A": [[-3.52, -2.03, 7.19], [-5.28, -1.02, 7.78], [-5.28, -3.05, 9.39], [-3.52, -2.03, 11.01], [-5.28, -1.02, 11.56], [-3.52, -2.03, 13.25], [-5.28, -1.02, 13.8], [-5.28, -3.05, 15.42], [-3.52, -2.03, 17.04], [-5.28, -1.02, 17.6], [-3.52, -2.03, 19.31], [-5.28, -1.02, 19.83], [-5.4, -3.12, 21.43], [-3.56, -1.97, 24.26], [-5.56, -0.92, 23.9], [-5.28, 1.02, 7.19], [-7.05, 2.04, 7.78], [-7.04, 0.0, 9.39], [-5.28, 1.02, 11.01], [-7.05, 2.03, 11.56], [-5.28, 1.02, 13.25], [-7.05, 2.03, 13.8], [-7.05, -0.0, 15.42], [-5.28, 1.02, 17.04], [-7.05, 2.03, 17.6], [-5.3, 1.02, 19.29], [-7.05, 2.03, 19.79], [-7.03, -0.01, 21.48], [-5.28, 0.97, 22.94], [-7.02, 2.01, 23.73], [-1.76, 1.02, 7.19], [-3.52, 2.04, 7.78], [-3.52, 0.0, 9.39], [-1.76, 1.02, 11.01], [-3.52, 2.03, 11.56], [-1.76, 1.02, 13.25], [-3.52, 2.03, 13.8], [-3.52, -0.0, 15.42], [-1.76, 1.02, 17.04], [-3.52, 2.03, 17.6], [-1.75, 1.02, 19.29], [-3.52, 2.02, 19.81], [-3.53, 0.13, 21.44], [-1.78, 1.03, 22.94], [-3.53, 2.02, 23.74], [-3.52, 4.07, 7.19], [-5.28, 5.09, 7.78], [-5.28, 3.06, 9.39], [-3.52, 4.07, 11.01], [-5.28, 5.09, 11.56], [-3.52, 4.07, 13.25], [-5.28, 5.09, 13.8], [-5.28, 3.05, 15.42], [-3.52, 4.07, 17.04], [-5.28, 5.09, 17.6], [-3.53, 4.05, 19.29], [-5.28, 5.1, 19.83], [-5.3, 3.08, 21.48], [-3.53, 4.09, 22.93], [-5.25, 4.82, 23.93], [-7.05, 4.07, 7.19], [-7.05, -4.07, 7.78], [-8.8, 3.06, 9.39], [-7.05, 4.07, 11.01], [-7.05, -4.07, 11.56], [-7.05, 4.07, 13.25], [-7.05, -4.07, 13.8], [0.0, 0.0, 15.42], [-7.05, 4.07, 17.04], [-7.05, -4.07, 17.6], [-7.04, 4.06, 19.29], [-7.03, -4.06, 19.81], [-1.77, 9.13, 21.49], [-7.01, 4.08, 22.95], [-7.0, -4.05, 23.75], [-7.05, -2.03, 7.19], [-1.76, 5.09, 7.78], [-1.75, 3.06, 9.39], [-7.05, -2.03, 11.01], [-1.76, 5.09, 11.56], [-7.05, -2.03, 13.25], [-1.76, 5.09, 13.8], [-1.76, 3.05, 15.42], [-7.05, -2.03, 17.04], [-1.76, 5.09, 17.6], [-7.06, -2.02, 19.29], [-1.78, 5.1, 19.81], [-1.76, 3.05, 21.5], [-7.03, -2.05, 22.94], [-1.79, 5.07, 23.75], [-1.76, 7.12, 7.19], [-1.76, -1.02, 7.78], [-3.52, 6.11, 9.39], [-1.76, 7.12, 11.01], [-1.76, -1.02, 11.56], [-1.76, 7.12, 13.25], [-1.76, -1.02, 13.8], [-3.52, 6.1, 15.42], [-1.76, 7.12, 17.04], [-1.76, -1.02, 17.6], [-1.76, 7.13, 19.28], [-1.77, -1.02, 19.84], [-3.4, 6.04, 21.44], [-1.79, 7.13, 22.98], [-1.57, -0.82, 23.92], [-2.78, 4.23, 37.48], [-4.57, 6.29, 37.61], [-1.0, 2.17, 37.61], [-7.19, -4.92, 35.31], [-1.92, 3.22, 35.38], [-3.66, 5.24, 35.38], [-2.79, 4.23, 33.12], [-4.56, 6.28, 33.12], [-1.01, 2.18, 33.12], [-7.19, -4.92, 30.89], [-1.92, 3.23, 30.9], [-3.66, 5.24, 30.9], [-2.79, 4.24, 28.69], [-4.56, 6.28, 28.61], [-1.03, 2.2, 28.66], [-4.55, 2.74, 26.54], [-1.92, 3.24, 26.39], [-3.55, 5.21, 26.4], [-1.9, -0.35, 37.48], [-3.69, 1.71, 37.61], [-1.88, 6.75, 37.61], [-8.07, -0.35, 35.31], [-2.8, 7.8, 35.38], [-2.78, 0.66, 35.38], [-1.91, -0.35, 33.12], [-3.68, 1.7, 33.12], [-1.89, 6.76, 33.12], [-8.07, -0.35, 30.9], [-2.8, 7.8, 30.9], [-2.78, 0.66, 30.9], [-1.94, -0.37, 28.68], [-3.68, 1.71, 28.65], [-1.89, 6.75, 28.68], [-3.63, -1.89, 26.11], [-2.71, 7.82, 26.52], [-2.76, 0.71, 26.42], [-6.3, 1.18, 37.48], [-8.09, 3.24, 37.61], [-4.53, -0.88, 37.61], [-3.67, -1.87, 35.31], [-5.44, 0.17, 35.38], [-7.18, 2.18, 35.38], [-6.31, 1.18, 33.12], [-8.09, 3.23, 33.12], [-4.54, -0.87, 33.12], [-3.67, -1.87, 30.9], [-5.43, 0.17, 30.9], [-7.17, 2.18, 30.91], [-6.29, 1.18, 28.71], [-8.08, 3.23, 28.69], [-4.53, -0.87, 28.61], [-8.04, -0.33, 26.56], [-5.46, 0.27, 26.43], [-7.18, 2.19, 26.5], [-5.42, -3.4, 37.48], [-7.21, -1.34, 37.61], [-5.41, 3.7, 37.61], [-4.55, 2.7, 35.31], [-6.32, 4.75, 35.38], [-6.3, -2.39, 35.38], [-5.43, -3.4, 33.12], [-7.21, -1.35, 33.12], [-5.42, 3.7, 33.12], [-4.55, 2.71, 30.9], [-6.32, 4.76, 30.9], [-6.3, -2.39, 30.9], [-5.4, -3.37, 28.67], [-7.19, -1.35, 28.64], [-5.41, 3.72, 28.66], [-7.21, -4.95, 26.59], [-6.4, 4.66, 26.47], [-6.37, -2.46, 26.38]], "relaxed_positions_A": [[-3.52, -2.03, 7.19], [-5.28, -1.02, 7.78], [-5.28, -3.05, 9.39], [-3.52, -2.03, 11.01], [-5.28, -1.02, 11.56], [-3.52, -2.03, 13.25], [-5.28, -1.02, 13.8], [-5.28, -3.05, 15.42], [-3.52, -2.03, 17.04], [-5.28, -1.02, 17.6], [-3.52, -2.03, 19.31], [-5.28, -1.02, 19.87], [-5.4, -3.13, 21.43], [-3.57, -1.95, 24.27], [-5.57, -0.89, 23.9], [-5.28, 1.02, 7.19], [-7.05, 2.04, 7.78], [-7.04, 0.0, 9.39], [-5.28, 1.02, 11.01], [-7.05, 2.03, 11.56], [-5.28, 1.02, 13.25], [-7.05, 2.03, 13.8], [-7.05, 0.0, 15.42], [-5.28, 1.02, 17.04], [-7.05, 2.03, 17.6], [-5.29, 1.02, 19.29], [-7.05, 2.03, 19.82], [-7.02, -0.01, 21.47], [-5.28, 0.99, 22.96], [-7.02, 2.02, 23.72], [-1.76, 1.02, 7.19], [-3.52, 2.04, 7.78], [-3.52, 0.0, 9.39], [-1.76, 1.02, 11.01], [-3.52, 2.03, 11.56], [-1.76, 1.02, 13.25], [-3.52, 2.03, 13.8], [-3.52, 0.0, 15.42], [-1.76, 1.02, 17.04], [-3.52, 2.03, 17.6], [-1.75, 1.02, 19.3], [-3.52, 2.02, 19.84], [-3.53, 0.14, 21.44], [-1.77, 1.03, 22.95], [-3.52, 2.02, 23.74], [-3.52, 4.07, 7.19], [-5.28, 5.09, 7.78], [-5.28, 3.06, 9.39], [-3.52, 4.07, 11.01], [-5.28, 5.09, 11.56], [-3.52, 4.07, 13.25], [-5.28, 5.09, 13.8], [-5.28, 3.05, 15.42], [-3.52, 4.07, 17.04], [-5.28, 5.09, 17.6], [-3.53, 4.05, 19.29], [-5.28, 5.09, 19.87], [-5.3, 3.08, 21.47], [-3.55, 4.08, 22.96], [-5.28, 4.8, 23.92], [-7.05, 4.07, 7.19], [-7.05, -4.07, 7.78], [-8.8, 3.06, 9.39], [-7.05, 4.07, 11.01], [-7.05, -4.07, 11.56], [-7.05, 4.07, 13.25], [-7.05, -4.07, 13.8], [0.0, 0.0, 15.42], [-7.05, 4.07, 17.04], [-7.05, -4.07, 17.6], [-7.05, 4.06, 19.29], [-7.03, -4.06, 19.84], [-1.77, 9.14, 21.49], [-7.03, 4.08, 22.95], [-7.0, -4.05, 23.76], [-7.05, -2.03, 7.19], [-1.76, 5.09, 7.78], [-1.75, 3.06, 9.39], [-7.05, -2.03, 11.01], [-1.76, 5.09, 11.56], [-7.05, -2.03, 13.25], [-1.76, 5.09, 13.8], [-1.76, 3.05, 15.42], [-7.05, -2.03, 17.04], [-1.76, 5.09, 17.6], [-7.06, -2.03, 19.29], [-1.78, 5.09, 19.85], [-1.76, 3.04, 21.51], [-7.05, -2.04, 22.97], [-1.81, 5.05, 23.76], [-1.76, 7.12, 7.19], [-1.76, -1.02, 7.78], [-3.52, 6.11, 9.39], [-1.76, 7.12, 11.01], [-1.76, -1.02, 11.56], [-1.76, 7.12, 13.25], [-1.76, -1.02, 13.8], [-3.52, 6.1, 15.42], [-1.76, 7.12, 17.04], [-1.76, -1.02, 17.6], [-1.75, 7.13, 19.28], [-1.77, -1.02, 19.88], [-3.41, 6.04, 21.44], [-1.79, 7.12, 23.04], [-1.54, -0.79, 23.93], [-2.77, 4.24, 37.54], [-4.56, 6.3, 37.68], [-0.99, 2.18, 37.67], [-7.18, -4.91, 35.38], [-1.91, 3.23, 35.44], [-3.65, 5.25, 35.45], [-2.78, 4.24, 33.19], [-4.55, 6.29, 33.19], [-1.0, 2.19, 33.19], [-7.18, -4.91, 30.95], [-1.9, 3.23, 30.95], [-3.66, 5.25, 30.94], [-2.78, 4.24, 28.73], [-4.55, 6.28, 28.65], [-1.03, 2.2, 28.7], [-4.55, 2.74, 26.58], [-1.92, 3.25, 26.42], [-3.54, 5.21, 26.43], [-1.89, -0.34, 37.54], [-3.68, 1.72, 37.68], [-1.87, 6.76, 37.67], [-8.06, -0.34, 35.38], [-2.79, 7.81, 35.44], [-2.77, 0.67, 35.45], [-1.9, -0.34, 33.19], [-3.67, 1.71, 33.19], [-1.89, 6.77, 33.19], [-8.06, -0.34, 30.96], [-2.79, 7.81, 30.95], [-2.78, 0.67, 30.95], [-1.93, -0.37, 28.73], [-3.66, 1.71, 28.68], [-1.88, 6.76, 28.71], [-3.61, -1.87, 26.1], [-2.71, 7.85, 26.53], [-2.74, 0.71, 26.44], [-6.3, 1.19, 37.54], [-8.08, 3.25, 37.68], [-4.52, -0.87, 37.67], [-3.66, -1.86, 35.38], [-5.43, 0.18, 35.44], [-7.17, 2.19, 35.45], [-6.3, 1.19, 33.19], [-8.08, 3.24, 33.19], [-4.53, -0.86, 33.19], [-3.66, -1.87, 30.96], [-5.42, 0.17, 30.95], [-7.17, 2.2, 30.96], [-6.29, 1.19, 28.74], [-8.07, 3.23, 28.72], [-4.53, -0.87, 28.64], [-8.04, -0.32, 26.6], [-5.45, 0.3, 26.45], [-7.18, 2.19, 26.52], [-5.41, -3.39, 37.54], [-7.2, -1.33, 37.68], [-5.4, 3.71, 37.67], [-4.54, 2.71, 35.38], [-6.31, 4.76, 35.44], [-6.29, -2.38, 35.45], [-5.42, -3.39, 33.19], [-7.2, -1.34, 33.19], [-5.41, 3.71, 33.19], [-4.54, 2.72, 30.95], [-6.31, 4.76, 30.94], [-6.29, -2.38, 30.94], [-5.39, -3.36, 28.7], [-7.18, -1.35, 28.68], [-5.41, 3.74, 28.69], [-7.22, -4.94, 26.63], [-6.44, 4.65, 26.46], [-6.38, -2.5, 26.37]], "largest_force_eV_per_A": 0.047}, "run_times": ["structure search with the learned potential PET-MAD and D3 (177 atoms): 213 s on 16 vCPUs (AMD EPYC).", "r²SCAN+rVV10 potentials and edges of a bulk crystal in our DFT code (5 atoms): 5 s on 16 vCPUs (AMD EPYC).", "HSE06 band edges of a bulk crystal in our DFT code (5 atoms): 5 s on 16 vCPUs (AMD EPYC).", "r²SCAN+rVV10 relaxation of a slab in our DFT code, 3 runs (72 to 177 atoms): 74 to 621 s each on 16 vCPUs (Intel Xeon).", "r²SCAN+rVV10 single point of a slab in our DFT code, 3 runs (72 to 177 atoms): 56 to 626 s each on 16 vCPUs (Intel Xeon)."]}